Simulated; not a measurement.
{"series": "Pd clusters on bare WC(0001), ending in W", "what_changes": "the number of atoms", "about": "These values are gathered from the members' own records, and the series may have further members that aren't given here. A pair of members is compared in the methods that have both. The methods disagree on it if two put it in opposite orders, each by more than any stated margin, and it's otherwise too close to tell if one is within that margin. Signs are counted likewise. A percentage is null where the mean size is within the margin. Agreement between methods doesn't show that they're right.", "quantities": [{"quantity": "binding of the last atom, against a lone adatom, in eV", "methods_and_checks": ["Slab DFT in our DFT code, on the lowest flat and heaped clusters that a search with learned potentials and DFT found. Each semilocal method relaxed those, and any hybrid's or VASP's values are single points. A positive binding is a gain. One that breaks or much stretches a bond of the slab counts as reacted, and is used only where no other was found, or where most clusters react. A cluster is heaped if an atom sits on top of others, or stands over 1.2 Å above one and clearly further from the slab, so an upright one counts. Any other is called flat, and can be tilted, puckered or even three-dimensional. Either may be a saddle. This method missed our own marks against measurements. In r²SCAN+rVV10, dimers' binding on metals had a median error of 47% (0.09 eV; always guessing the measured median gives 34%), too strong in 6 of 14, with the right sign in 10 of 11 changes over 0.1 eV. Lone atoms' binding, nearly all on metals, had a median error of 26% (0.53 eV; always guessing the measured median gives 15%), too strong in 21 of 26, with the right sign in 48 of 62 changes over 0.1 eV. Whether the flat cluster of six is the lower gave the observed wetting in 50 of 59 pairs, and wrongly said 'wets' in 9 and 'does not wet' in 0, while guessing that metals alone are wetted gets 50. No nitride, silica or passivated face was among these. The search can miss a form's lowest cluster, and the slab, its mesh or a sheet's cell can be too small. A search of twice the effort from another seed, on 25 random pairs whose surface mostly stays intact, ended over 0.1 eV lower for 8 of 129 structures and as much higher for 1 (by at most 1.2 eV, or 11% of that one's binding against free atoms). It found 6 forms that the first hadn't, and missed 3. With a denser mesh (and a metal one layer thicker) or a wider sheet, the binding per atom of 12 clusters of four against free atoms moved by at most 0.09 eV (2%). Heaped less flat moved by at most 0.11 eV (10% of its mean size), but for one case whose new search missed the lowest heap, by 2.0 eV."], "members": [{"member": "2 atoms", "note": "Its own record lists doubts.", "r²SCAN+rVV10": 0.08, "RPBE": 0.0, "PBEsol": 0.09}, {"member": "3 atoms", "note": "Its own record lists doubts.", "r²SCAN+rVV10": 0.2, "RPBE": 0.04, "PBEsol": 0.22}, {"member": "4 atoms", "note": "Its own record lists doubts.", "r²SCAN+rVV10": 0.16, "RPBE": 0.05, "PBEsol": 0.16}, {"member": "5 atoms", "note": "Its own record lists doubts.", "r²SCAN+rVV10": 0.28, "RPBE": 0.06, "PBEsol": 0.32}, {"member": "6 atoms", "note": "Its own record lists doubts.", "r²SCAN+rVV10": 0.33, "RPBE": 0.14, "PBEsol": 0.35}], "agreement": {"margin": 0.05, "all methods": {"on_each_member's_sign": {"agree": 2, "disagree": 0, "too_close_to_tell": 3}, "on_each_pair's_order": {"agree": 4, "disagree": 0, "too_close_to_tell": 6}}, "RPBE against r²SCAN+rVV10": {"on_each_member's_sign": {"agree": 2, "disagree": 0, "too_close_to_tell": 3}, "on_each_pair's_order": {"agree": 4, "disagree": 0, "too_close_to_tell": 6}, "mean_difference": -0.152, "mean_absolute_difference_as_percent_of_the_mean_size": 72.4, "mean_absolute_difference_in_changes_between_members_as_percent_of_their_mean_size": 58.1}, "PBEsol against r²SCAN+rVV10": {"on_each_member's_sign": {"agree": 5, "disagree": 0}, "on_each_pair's_order": {"agree": 8, "disagree": 0, "too_close_to_tell": 2}, "mean_difference": 0.018, "mean_absolute_difference_as_percent_of_the_mean_size": 8.6, "mean_absolute_difference_in_changes_between_members_as_percent_of_their_mean_size": 14.5}}}, {"quantity": "energy per atom over the bulk metal, in eV", "methods_and_checks": ["Slab DFT in our DFT code, on the lowest flat and heaped clusters that a search with learned potentials and DFT found. Each semilocal method relaxed those, and any hybrid's or VASP's values are single points. A positive binding is a gain. One that breaks or much stretches a bond of the slab counts as reacted, and is used only where no other was found, or where most clusters react. A cluster is heaped if an atom sits on top of others, or stands over 1.2 Å above one and clearly further from the slab, so an upright one counts. Any other is called flat, and can be tilted, puckered or even three-dimensional. Either may be a saddle. This method missed our own marks against measurements. In r²SCAN+rVV10, dimers' binding on metals had a median error of 47% (0.09 eV; always guessing the measured median gives 34%), too strong in 6 of 14, with the right sign in 10 of 11 changes over 0.1 eV. Lone atoms' binding, nearly all on metals, had a median error of 26% (0.53 eV; always guessing the measured median gives 15%), too strong in 21 of 26, with the right sign in 48 of 62 changes over 0.1 eV. Whether the flat cluster of six is the lower gave the observed wetting in 50 of 59 pairs, and wrongly said 'wets' in 9 and 'does not wet' in 0, while guessing that metals alone are wetted gets 50. No nitride, silica or passivated face was among these. The search can miss a form's lowest cluster, and the slab, its mesh or a sheet's cell can be too small. A search of twice the effort from another seed, on 25 random pairs whose surface mostly stays intact, ended over 0.1 eV lower for 8 of 129 structures and as much higher for 1 (by at most 1.2 eV, or 11% of that one's binding against free atoms). It found 6 forms that the first hadn't, and missed 3. With a denser mesh (and a metal one layer thicker) or a wider sheet, the binding per atom of 12 clusters of four against free atoms moved by at most 0.09 eV (2%). Heaped less flat moved by at most 0.11 eV (10% of its mean size), but for one case whose new search missed the lowest heap, by 2.0 eV."], "members": [{"member": "2 atoms", "note": "Its own record lists doubts.", "r²SCAN+rVV10": -0.47, "RPBE": -0.7, "PBEsol": -0.5}, {"member": "3 atoms", "note": "Its own record lists doubts.", "r²SCAN+rVV10": -0.52, "RPBE": -0.71, "PBEsol": -0.56}, {"member": "4 atoms", "note": "Its own record lists doubts.", "r²SCAN+rVV10": -0.53, "RPBE": -0.72, "PBEsol": -0.58}, {"member": "5 atoms", "note": "Its own record lists doubts.", "r²SCAN+rVV10": -0.57, "RPBE": -0.73, "PBEsol": -0.62}, {"member": "6 atoms", "note": "Its own record lists doubts.", "r²SCAN+rVV10": -0.6, "RPBE": -0.75, "PBEsol": -0.65}], "agreement": {"margin": 0.04, "all methods": {"on_each_member's_sign": {"agree": 5, "disagree": 0}, "on_each_pair's_order": {"agree": 1, "disagree": 0, "too_close_to_tell": 9}}, "RPBE against r²SCAN+rVV10": {"on_each_member's_sign": {"agree": 5, "disagree": 0}, "on_each_pair's_order": {"agree": 1, "disagree": 0, "too_close_to_tell": 9}, "mean_difference": -0.184, "mean_absolute_difference_as_percent_of_the_mean_size": 34.2, "mean_absolute_difference_in_changes_between_members_as_percent_of_their_mean_size": 61.3}, "PBEsol against r²SCAN+rVV10": {"on_each_member's_sign": {"agree": 5, "disagree": 0}, "on_each_pair's_order": {"agree": 7, "disagree": 0, "too_close_to_tell": 3}, "mean_difference": -0.044, "mean_absolute_difference_as_percent_of_the_mean_size": 8.2, "mean_absolute_difference_in_changes_between_members_as_percent_of_their_mean_size": 16.1}}}, {"quantity": "heaped less flat, for the whole cluster (positive if flat is lower), in eV", "methods_and_checks": ["Slab DFT in our DFT code, on the lowest flat and heaped clusters that a search with learned potentials and DFT found. Each semilocal method relaxed those, and any hybrid's or VASP's values are single points. A positive binding is a gain. One that breaks or much stretches a bond of the slab counts as reacted, and is used only where no other was found, or where most clusters react. A cluster is heaped if an atom sits on top of others, or stands over 1.2 Å above one and clearly further from the slab, so an upright one counts. Any other is called flat, and can be tilted, puckered or even three-dimensional. Either may be a saddle. This method missed our own marks against measurements. In r²SCAN+rVV10, dimers' binding on metals had a median error of 47% (0.09 eV; always guessing the measured median gives 34%), too strong in 6 of 14, with the right sign in 10 of 11 changes over 0.1 eV. Lone atoms' binding, nearly all on metals, had a median error of 26% (0.53 eV; always guessing the measured median gives 15%), too strong in 21 of 26, with the right sign in 48 of 62 changes over 0.1 eV. Whether the flat cluster of six is the lower gave the observed wetting in 50 of 59 pairs, and wrongly said 'wets' in 9 and 'does not wet' in 0, while guessing that metals alone are wetted gets 50. No nitride, silica or passivated face was among these. The search can miss a form's lowest cluster, and the slab, its mesh or a sheet's cell can be too small. A search of twice the effort from another seed, on 25 random pairs whose surface mostly stays intact, ended over 0.1 eV lower for 8 of 129 structures and as much higher for 1 (by at most 1.2 eV, or 11% of that one's binding against free atoms). It found 6 forms that the first hadn't, and missed 3. With a denser mesh (and a metal one layer thicker) or a wider sheet, the binding per atom of 12 clusters of four against free atoms moved by at most 0.09 eV (2%). Heaped less flat moved by at most 0.11 eV (10% of its mean size), but for one case whose new search missed the lowest heap, by 2.0 eV."], "members": [{"member": "4 atoms", "note": "Its own record lists doubts.", "r²SCAN+rVV10": 2.09, "RPBE": 1.76, "PBEsol": 2.0}, {"member": "5 atoms", "note": "Its own record lists doubts.", "r²SCAN+rVV10": 2.09, "RPBE": 1.71, "PBEsol": 2.01}, {"member": "6 atoms", "note": "Its own record lists doubts.", "r²SCAN+rVV10": 2.02, "RPBE": 1.64, "PBEsol": 1.95}], "agreement": {"margin": 0.05, "all methods": {"on_each_member's_sign": {"agree": 3, "disagree": 0}, "on_each_pair's_order": {"agree": 1, "disagree": 0, "too_close_to_tell": 2}}, "RPBE against r²SCAN+rVV10": {"on_each_member's_sign": {"agree": 3, "disagree": 0}, "on_each_pair's_order": {"agree": 2, "disagree": 0, "too_close_to_tell": 1}, "mean_difference": -0.363, "mean_absolute_difference_as_percent_of_the_mean_size": 17.6, "mean_absolute_difference_in_changes_between_members_as_percent_of_their_mean_size": null}, "PBEsol against r²SCAN+rVV10": {"on_each_member's_sign": {"agree": 3, "disagree": 0}, "on_each_pair's_order": {"agree": 1, "disagree": 0, "too_close_to_tell": 2}, "mean_difference": -0.08, "mean_absolute_difference_as_percent_of_the_mean_size": 3.9, "mean_absolute_difference_in_changes_between_members_as_percent_of_their_mean_size": null}}}]}